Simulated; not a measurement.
{"property": "nucleation of a metal on a surface: a small cluster, flat against heaped", "metal": "Au", "atoms": 3, "substrate": "Si(111), with one CH₃ on each top Si atom", "series": ["Au clusters on Si(111), with one CH₃ on each top Si atom, by the number of atoms", "Clusters of 3 atoms on Si(111), with one CH₃ on each top Si atom, by the metal", "Clusters of 3 Au atoms, by the substrate"], "slab": "The slab was cut from the bulk crystal, with 3 bilayers and an H-capped back. The lowest bilayer and its H are held. Its cell has 99 atoms. A cluster on top may be only metastable, and bindings can't be compared between metals here.", "method": "Plane-wave PAW DFT, with a dipole correction, a 2×2 k-mesh and 0.03 eV of Gaussian smearing, from which the energies are extrapolated to none. r²SCAN+rVV10 (cutoff 510 eV) chose the structures. PBEsol (510 eV) and rev-vdW-DF2 (510 eV) relaxed those again wherever they give a value, with no wider search. All are on r²SCAN+rVV10's lattice. In the DFT code each final energy had a search for lower electronic states with collinear spins, which doesn't try every magnetic order. There is no spin–orbit, zero-point or thermal term, and no vibrations were calculated. The free atom is in each method's lowest state, which needn't be the real atom's.", "search": "The learned potentials PET-MAD-S v1.6.0 and PET-OMat-S v1.0.0 (with D3) and a third one relaxed 434 random, grown and altered starts, some of them as deep as the lone adatom, and any that split or came within 4.3 Å of its periodic image was dropped. r²SCAN+rVV10 at 450 eV on a 1×1 k-mesh shifted off Γ began to relax 18 of their low structures, and went on with 10, of which 5 had the full settings. A potential also chose some of the relaxations' steps, but every structure here ends on DFT's own forces (at most 0.06 eV/Å, or 0.08 in the other relaxed methods). rev-vdW-DF2's values for the lone adatom are from another structure, which another search had chosen, and which is 0.17 eV lower in that method. The lone adatom was relaxed from a structure that another search had found.", "definitions": "A cluster is heaped if an atom sits on top of others, or stands over 1.2 Å above one and clearly further from the slab, so an upright one counts. Any other is called flat, and can be tilted, puckered or even three-dimensional. Either may be a saddle. One under which a bond of the slab has parted counts apart, as reacted. Reactions, alloying and defects weren't searched for. But for their difference, the energies are of the lower of flat and heaped, and a positive binding is a gain.", "known_errors": "This method missed our own marks against measurements. In r²SCAN+rVV10, dimers' binding on metals had a median error of 47% (0.09 eV; always guessing the measured median gives 34%), too strong in 6 of 14, with the right sign in 10 of 11 changes over 0.1 eV. Lone atoms' binding, nearly all on metals, had a median error of 26% (0.53 eV; always guessing the measured median gives 15%), too strong in 21 of 26, with the right sign in 48 of 62 changes over 0.1 eV. Whether the flat cluster of six is the lower gave the observed wetting in 50 of 59 pairs, and wrongly said 'wets' in 9 and 'does not wet' in 0, while guessing that metals alone are wetted gets 50. No nitride, silica or passivated face was among these. A search of twice the effort from another seed, on 25 random pairs of this sort, ended over 0.1 eV lower for 8 of 129 structures and as much higher for 1 (by at most 1.2 eV, or 11% of that one's binding against free atoms). It found 6 forms that the first hadn't, and missed 3. With a denser mesh (and a metal one layer thicker) or a wider sheet, the binding per atom of 12 clusters of four against free atoms moved by at most 0.09 eV (2%). Heaped less flat moved by at most 0.11 eV (10% of its mean size), but for one case whose new search missed the lowest heap, by 2.0 eV.", "doubts": ["Some of these results are doubtful; see the notes after them."], "energies_eV": {"heaped less flat, for the whole cluster (positive if flat is lower)": {"r²SCAN+rVV10": -0.03, "PBEsol": -0.02, "rev-vdW-DF2": 0.24}, "binding per atom, against lone adatoms": {"r²SCAN+rVV10": 1.01, "PBEsol": 0.45, "rev-vdW-DF2": 1.12}, "binding of the last atom, against a lone adatom": {"r²SCAN+rVV10": 1.04, "PBEsol": 0.42, "rev-vdW-DF2": 1.21}, "energy per atom over the bulk metal": {"r²SCAN+rVV10": 2.15, "PBEsol": 2.06, "rev-vdW-DF2": 1.82}, "binding per atom, against free atoms": {"r²SCAN+rVV10": 1.66, "PBEsol": 1.68, "rev-vdW-DF2": 1.55}}, "agreement_on_the_sign": {"heaped less flat, for the whole cluster (positive if flat is lower)": "too close to tell, as a value is within 0.05 eV of zero", "binding per atom, against lone adatoms": "all 3 methods agree"}, "reacted_over_the_lowest_intact_in_r²SCAN+rVV10_eV": -1.08, "structures_in_r²SCAN+rVV10": {"surface_cell_ang": [[11.53, 0.0], [-5.77, 9.99]], "flat": {"shape": "a line", "raised_atoms": 0, "distances_between_neighbours_ang": [2.53, 2.53], "each_atom's_nearest_in_the_slab_ang": ["H 2.70, H 3.04", "H 2.77, H 3.16", "H 2.72, H 2.77, H 2.85"], "heights_over_the_clean_slab's_highest_atom_but_H_ang": [2.97, 3.0, 2.85], "largest_move_of_a_slab_atom_but_H_ang": 0.04, "bader_charge_e": -0.45, "atoms'_Hirshfeld_moments_muB": [0.2, 0.1, 0.2], "moment_of_the_cell_muB": 0.4, "work_function_eV": 5.85, "binding_within_the_cluster_lifted_off_and_frozen_eV": 3.89, "binding_of_that_frozen_cluster_to_the_slab_eV": 1.07, "distance_to_its_periodic_image_ang": 6.6, "atoms_from_its_middle_ang": ["Au 1.04 2.29 0.03", "Au -0.15 0.06 0.06", "Au -0.89 -2.35 -0.09"], "nearest_slab_atoms_ang": ["H 0.17 2.05 -2.52", "H -1.14 -3.56 -2.51", "H -1.74 -1.29 -2.50", "H 0.78 -0.23 -2.54", "H 0.54 -1.96 -2.52", "H 2.40 1.38 -2.52", "H -1.42 1.32 -2.55", "H 2.69 3.11 -2.55"]}, "heaped": {"shape": "planar", "raised_atoms": 1, "distances_between_neighbours_ang": [2.54, 2.67, 2.68], "each_atom's_nearest_in_the_slab_ang": ["H 1.95, C 2.41", "H 2.93, H 3.12, H 3.31", "H 4.44"], "heights_over_the_clean_slab's_highest_atom_but_H_ang": [2.11, 3.16, 4.58], "largest_move_of_a_slab_atom_but_H_ang": 0.08, "bader_charge_e": -0.14, "atoms'_Hirshfeld_moments_muB": [0.1, 0.5, 0.3], "moment_of_the_cell_muB": 1.0, "highest_filled_and_lowest_empty_level_on_the_mesh_from_the_vacuum_eV": [-4.78, -3.79], "binding_within_the_cluster_lifted_off_and_frozen_eV": 3.98, "binding_of_that_frozen_cluster_to_the_slab_eV": 1.01, "distance_to_its_periodic_image_ang": 9.3, "atoms_from_its_middle_ang": ["Au -0.02 0.93 -1.17", "Au -0.45 -1.50 -0.12", "Au 0.46 0.57 1.30"], "nearest_slab_atoms_ang": ["H 0.22 1.04 -3.11", "C -0.44 1.92 -3.33", "H -1.47 1.80 -3.00", "H -0.01 2.86 -2.97", "H 0.54 -1.60 -2.87", "H -1.99 -0.51 -2.88", "H 1.96 -0.55 -2.88", "H 2.43 1.73 -2.87", "H -1.70 -2.24 -2.88"]}, "reacted": {"shape": "planar", "distances_between_neighbours_ang": [2.74, 2.89, 3.05], "each_atom's_nearest_in_the_slab_ang": ["Si 2.29, Si 2.55", "Si 2.38, Si 2.45, Si 2.56, Si 2.64", "Si 2.29, Si 2.55"], "heights_over_the_clean_slab's_highest_atom_but_H_ang": [-0.31, -3.0, -1.03], "slab_bonds_parted": {"Si–Si": 3}, "largest_move_of_a_slab_atom_but_H_ang": 2.93, "atoms'_Hirshfeld_moments_muB": [0.0, 0.0, 0.0], "moment_of_the_cell_muB": 0.0, "work_function_eV": 3.46, "distance_to_its_periodic_image_ang": 9.0, "atoms_from_its_middle_ang": ["Au 1.22 0.57 1.13", "Au 0.25 0.12 -1.55", "Au -1.47 -0.69 0.42"], "nearest_slab_atoms_ang": ["Si -0.50 -0.20 2.44", "Si 2.21 1.38 -1.06", "Si -0.10 -2.29 -1.31", "Si -2.09 1.12 -1.27", "Si 1.78 1.04 -3.49", "H 3.28 -0.93 1.88", "H 0.98 3.15 1.86", "Si -3.96 -0.01 -0.34", "Si -1.99 -3.31 -0.38", "H -3.42 0.78 1.97", "H 4.06 0.65 2.06", "C 4.09 -0.29 1.51", "H 1.50 -2.39 1.83", "H -0.91 -3.33 1.87", "H -2.63 -3.05 2.05", "C -4.25 0.22 1.54", "Si 3.92 -0.06 -0.37", "C -1.89 -3.64 1.50", "H 2.73 3.25 1.97", "C 1.85 3.69 1.49", "Si -2.05 1.05 -3.61", "H -4.27 -0.75 2.04", "Si -0.12 -2.34 -3.63", "H -1.09 2.77 1.82", "Si -3.96 -2.24 -1.17"]}}, "lone_adatom": {"binding_against_the_free_atom_eV": {"r²SCAN+rVV10": 0.65, "PBEsol": 1.22, "rev-vdW-DF2": 0.43}, "in_r²SCAN+rVV10": {"each_atom's_nearest_in_the_slab_ang": ["Si 2.42, Si 2.42, Si 2.42, Si 2.49, Si 2.50, Si 2.50"], "heights_over_the_clean_slab's_highest_atom_but_H_ang": [-2.79], "largest_move_of_a_slab_atom_but_H_ang": 0.2, "atoms'_Hirshfeld_moments_muB": [0.0], "moment_of_the_cell_muB": 0.4, "work_function_eV": 2.78}}, "free_atom's_unpaired_electrons": {"r²SCAN+rVV10": 1.0, "PBEsol": 1.0, "rev-vdW-DF2": 1.0, "HSE06+D3(BJ)": 1.0}, "bulk_metal_cohesive_energy_eV": {"r²SCAN+rVV10": 3.82, "PBEsol": 3.73, "rev-vdW-DF2": 3.37}, "clean_slab_in_r²SCAN+rVV10": {"band_edges_from_the_vacuum_on_a_3x3_mesh_through_Gamma_eV": [-3.96, -2.72]}, "other_runs": "Those of the lone adatom, the clean slab and the other references are in this pair's record of two atoms, and each smaller cluster's in its own.", "notes_on_the_results": {"doubts": ["The lone adatom lies 2.8 Å below the slab's highest atom but H, and so in the surface or a hollow of it.", "In r²SCAN+rVV10 the lone adatom has sunk into the surface, while 3 of the 3 atoms of the cluster that the energies use lie over 1.5 Å higher. So its bindings against lone adatoms include the cost of bringing those up, and don't say how atoms bind when they meet on top of the surface.", "The lone adatom is only metastable. A separate search found one that stretches or opens a bond of the surface, and is more strongly bound by 0.81 eV in PBEsol (40% of its binding), 1.14 eV in r²SCAN+rVV10 (64% of its binding) and 1.26 eV in rev-vdW-DF2 (75% of its binding).", "With 3 Au a reacted structure lies lower in r²SCAN+rVV10, so the intact ones that the energies use are only metastable."]}, "run_times": ["relaxations with a learned potential, and not DFT, 3 runs (102 atoms): 1 to 16 s each on one shared H100.", "search for a cluster's structures on the learned potential PET-MAD-S v1.6.0 (102 atoms): 569 s on 8 vCPUs (AMD EPYC).", "search for a cluster's structures on the learned potential PET-OMat-S v1.0.0 (102 atoms): 655 s on 8 vCPUs (AMD EPYC).", "r²SCAN+rVV10 points of a first look at a cluster (first steps chosen on PET-MAD-S v1.6.0, corrected to them), in the DFT code, 6 runs (102 atoms): 73 to 152 s each on 8 vCPUs (AMD EPYC, Intel Xeon).", "r²SCAN+rVV10 points of a first look at a cluster (first steps chosen on PET-OMat-S v1.0.0, corrected to them), in the DFT code, 8 runs (102 atoms): 97 to 261 s each on 8 vCPUs (AMD EPYC, AMD EPYC 9755, Intel Xeon).", "r²SCAN+rVV10 points of a first look at a cluster, in the DFT code, 2 runs (102 atoms): 69 to 70 s each on 8 vCPUs (AMD EPYC).", "r²SCAN+rVV10 points that relax a cluster (first steps chosen on PET-OMat-S v1.0.0, corrected to them), in the DFT code, 4 runs (102 atoms): 52 to 232 s each on 8 vCPUs (AMD EPYC).", "r²SCAN+rVV10 points that relax a cluster (first steps chosen on PET-MAD-S v1.6.0, corrected to them), in the DFT code, 2 runs (102 atoms): 67 to 85 s each on 8 vCPUs (AMD EPYC, Intel Xeon).", "r²SCAN+rVV10 points that relax a cluster, in the DFT code (102 atoms): 28 s on 8 vCPUs (AMD EPYC).", "r²SCAN+rVV10 points that relax a cluster, with the search for lower states (first steps chosen on PET-OMat-S v1.0.0, corrected to them), in the DFT code, 2 runs (102 atoms): 303 to 885 s each on 16 vCPUs (AMD EPYC, Intel Xeon).", "r²SCAN+rVV10 points that relax a cluster, with the search for lower states, in the DFT code (102 atoms): 197 s on 16 vCPUs (AMD EPYC).", "r²SCAN+rVV10 points that relax a cluster, with the search for lower states (first steps chosen on PET-MAD-S v1.6.0, corrected to them), in the DFT code (102 atoms): 473 s on 16 vCPUs (Intel Xeon).", "search for a cluster's structures at the lone adatom's depth, on the learned potential PET-MAD-S v1.6.0 (102 atoms): 176 s on 16 vCPUs (Intel Xeon).", "search for a cluster's structures at the lone adatom's depth, on the learned potential PET-OMat-S v1.0.0 (102 atoms): 211 s on 16 vCPUs (Intel Xeon).", "r²SCAN+rVV10 points of a first look at a cluster (first steps chosen on PET-MAD-S v1.6.0, corrected to them), in the DFT code (102 atoms): 24 s on one H100.", "r²SCAN+rVV10 points of a first look at a cluster (first steps chosen on PET-OMat-S v1.0.0, corrected to them), in the DFT code (102 atoms): 20 s on one H100.", "r²SCAN+rVV10 points that relax a cluster (first steps chosen on PET-OMat-S v1.0.0, corrected to them), in the DFT code (102 atoms): 27 s on one H100.", "r²SCAN+rVV10 points that relax a cluster (first steps chosen on PET-MAD-S v1.6.0, corrected to them), in the DFT code (102 atoms): 16 s on one H100.", "r²SCAN+rVV10 points that relax a cluster, with the search for lower states (first steps chosen on PET-OMat-S v1.0.0, corrected to them), in the DFT code (102 atoms): 33 s on one H100.", "PBEsol points that relax a cluster, with the search for lower states (first steps chosen on PET-OMat-S v1.0.0, corrected to them), in the DFT code (102 atoms): 336 s on 16 vCPUs (Intel Xeon).", "rev-vdW-DF2 points that relax a cluster, with the search for lower states (first steps chosen on PET-OMat-S v1.0.0, corrected to them), in the DFT code (102 atoms): 213 s on 16 vCPUs (AMD EPYC 9R45).", "r²SCAN+rVV10 single points of a cluster lifted off its slab, with the search for lower states, in the DFT code, 2 runs (3 atoms): 65 to 111 s each on 8 vCPUs (AMD EPYC 9755, Intel Xeon).", "PBEsol points that relax a cluster, with the search for lower states, in the DFT code (102 atoms): 275 s on 16 vCPUs (AMD EPYC).", "rev-vdW-DF2 points that relax a cluster, with the search for lower states, in the DFT code (102 atoms): 237 s on 16 vCPUs (Intel Xeon)."]}